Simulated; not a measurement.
{"series": "Wet etching by F⁻, with 3 further water molecules: Si–NHSiH₃, with NH₂ or OSiH₃ on the centre", "what_changes": "the number of OSiH₃ groups on the centre", "about": "These values are gathered from the members' own records, and the series may have further members that aren't given here. A pair of members is compared in the methods that have both. The methods disagree on it if two put it in opposite orders, each by more than any stated margin, and it's otherwise too close to tell if one is within that margin. Signs are counted likewise. A percentage is null where the mean size is within the margin. Agreement between methods doesn't show that they're right.", "quantities": [{"quantity": "the free-energy barrier at 25 °C, in kJ/mol, as the largest rise from the separate reactants, their complex or an intermediate", "methods_and_checks": ["Each cluster is a free molecule, whose name gives the bond that breaks after a dash, or as atoms 1 and 2 of its SMILES, and one step's rate isn't a film's etch rate. The functionals' values are def2-TZVPD single points by PySCF 2.15.1, in SMD water unless another continuum is named, on B3LYP-D4's structures, which a learned potential proposed, and with B3LYP-D4's vibrations. Any CCSD(T) is Psi4 1.11's DLPNO, with MP2's correction to the basis limit and ωB97M-V's solvation. The separate reactants are the cluster alone, and the etchant with its waters, each at 1 mol/L but for water, which is pure. Every method's barrier is along the path whose top is the lowest found by ωB97M-V, though it may start from a minimum beside that path, and every method's highest free energy is on that same path, which needn't be the lowest by the other methods. These calculations missed their check against measurements. ωB97M-V's barriers are 13 kJ/mol (17%) off on average for molecules in water, and order 49 of 53 clearly different pairs rightly, but its differences are about as far off as the measured ones are large. Against films' etch rates it's 27 kJ/mol (30%) off for Si, Ge and their compounds, and 44 (54%) too low for metals' oxides. It orders only 24 of 35 clear pairs of films rightly, and wrongly makes nitride faster than silica in dilute HF, and Ge slower than Si in H₂O₂."], "members": [{"member": "Si(NH₂)₃–NHSiH₃", "note": "Associative.", "ωB97M-V": 85.3, "PBE0-D3(BJ)": 85.6, "r²SCAN-D4": 77.5, "LC-ωPBE-D3(BJ)": 93.7, "CCSD(T)": 92.0, "ωB97M-V in C-PCM": 94.1}, {"member": "Si(OSiH₃)(NH₂)₂–NHSiH₃", "note": "Associative.", "ωB97M-V": 75.7, "PBE0-D3(BJ)": 78.1, "r²SCAN-D4": 68.2, "LC-ωPBE-D3(BJ)": 85.3, "ωB97M-V in C-PCM": 78.7}, {"member": "Si(OSiH₃)₂(NH₂)–NHSiH₃", "note": "Associative.", "ωB97M-V": 82.2, "PBE0-D3(BJ)": 88.0, "r²SCAN-D4": 73.0, "LC-ωPBE-D3(BJ)": 89.3, "ωB97M-V in C-PCM": 86.6}, {"member": "Si(OSiH₃)₃–NHSiH₃", "note": "Associative.", "ωB97M-V": 83.8, "PBE0-D3(BJ)": 79.4, "r²SCAN-D4": 71.5, "LC-ωPBE-D3(BJ)": 81.0, "ωB97M-V in C-PCM": 82.6}], "agreement": {"margin": 4.0, "all methods": {"on_each_member's_sign": {"agree": 4, "disagree": 0}, "on_each_pair's_order": {"agree": 1, "disagree": 1, "too_close_to_tell": 4}}, "PBE0-D3(BJ) against ωB97M-V": {"on_each_member's_sign": {"agree": 4, "disagree": 0}, "on_each_pair's_order": {"agree": 2, "disagree": 0, "too_close_to_tell": 4}, "mean_difference": 1.02, "mean_absolute_difference_as_percent_of_the_mean_size": 3.9, "mean_absolute_difference_in_changes_between_members_as_percent_of_their_mean_size": 107.6}, "r²SCAN-D4 against ωB97M-V": {"on_each_member's_sign": {"agree": 4, "disagree": 0}, "on_each_pair's_order": {"agree": 2, "disagree": 0, "too_close_to_tell": 4}, "mean_difference": -9.2, "mean_absolute_difference_as_percent_of_the_mean_size": 11.3, "mean_absolute_difference_in_changes_between_members_as_percent_of_their_mean_size": 52.0}, "LC-ωPBE-D3(BJ) against ωB97M-V": {"on_each_member's_sign": {"agree": 4, "disagree": 0}, "on_each_pair's_order": {"agree": 1, "disagree": 1, "too_close_to_tell": 4}, "mean_difference": 5.57, "mean_absolute_difference_as_percent_of_the_mean_size": 8.5, "mean_absolute_difference_in_changes_between_members_as_percent_of_their_mean_size": 126.6}, "ωB97M-V in C-PCM against ωB97M-V": {"on_each_member's_sign": {"agree": 4, "disagree": 0}, "on_each_pair's_order": {"agree": 2, "disagree": 0, "too_close_to_tell": 4}, "mean_difference": 3.75, "mean_absolute_difference_as_percent_of_the_mean_size": 5.3, "mean_absolute_difference_in_changes_between_members_as_percent_of_their_mean_size": 103.3}}}, {"quantity": "the path's highest free energy above the separate reactants at 25 °C, in kJ/mol", "methods_and_checks": ["Each cluster is a free molecule, whose name gives the bond that breaks after a dash, or as atoms 1 and 2 of its SMILES, and one step's rate isn't a film's etch rate. The functionals' values are def2-TZVPD single points by PySCF 2.15.1, in SMD water unless another continuum is named, on B3LYP-D4's structures, which a learned potential proposed, and with B3LYP-D4's vibrations. Any CCSD(T) is Psi4 1.11's DLPNO, with MP2's correction to the basis limit and ωB97M-V's solvation. The separate reactants are the cluster alone, and the etchant with its waters, each at 1 mol/L but for water, which is pure. Every method's barrier is along the path whose top is the lowest found by ωB97M-V, though it may start from a minimum beside that path, and every method's highest free energy is on that same path, which needn't be the lowest by the other methods. These calculations missed their check against measurements. ωB97M-V's barriers are 13 kJ/mol (17%) off on average for molecules in water, and order 49 of 53 clearly different pairs rightly, but its differences are about as far off as the measured ones are large. Against films' etch rates it's 27 kJ/mol (30%) off for Si, Ge and their compounds, and 44 (54%) too low for metals' oxides. It orders only 24 of 35 clear pairs of films rightly, and wrongly makes nitride faster than silica in dilute HF, and Ge slower than Si in H₂O₂."], "members": [{"member": "Si(NH₂)₃–NHSiH₃", "ωB97M-V": 85.3, "PBE0-D3(BJ)": 85.6, "r²SCAN-D4": 77.5, "LC-ωPBE-D3(BJ)": 93.7, "CCSD(T)": 92.0, "ωB97M-V in C-PCM": 94.1}, {"member": "Si(OSiH₃)(NH₂)₂–NHSiH₃", "ωB97M-V": 75.7, "PBE0-D3(BJ)": 78.1, "r²SCAN-D4": 68.2, "LC-ωPBE-D3(BJ)": 85.3, "ωB97M-V in C-PCM": 78.7}, {"member": "Si(OSiH₃)₂(NH₂)–NHSiH₃", "ωB97M-V": 82.2, "PBE0-D3(BJ)": 88.0, "r²SCAN-D4": 73.0, "LC-ωPBE-D3(BJ)": 89.3, "ωB97M-V in C-PCM": 86.6}, {"member": "Si(OSiH₃)₃–NHSiH₃", "ωB97M-V": 83.8, "PBE0-D3(BJ)": 79.4, "r²SCAN-D4": 71.5, "LC-ωPBE-D3(BJ)": 81.0, "ωB97M-V in C-PCM": 82.6}], "agreement": {"margin": 4.0, "all methods": {"on_each_member's_sign": {"agree": 4, "disagree": 0}, "on_each_pair's_order": {"agree": 1, "disagree": 1, "too_close_to_tell": 4}}, "PBE0-D3(BJ) against ωB97M-V": {"on_each_member's_sign": {"agree": 4, "disagree": 0}, "on_each_pair's_order": {"agree": 2, "disagree": 0, "too_close_to_tell": 4}, "mean_difference": 1.02, "mean_absolute_difference_as_percent_of_the_mean_size": 3.9, "mean_absolute_difference_in_changes_between_members_as_percent_of_their_mean_size": 107.6}, "r²SCAN-D4 against ωB97M-V": {"on_each_member's_sign": {"agree": 4, "disagree": 0}, "on_each_pair's_order": {"agree": 2, "disagree": 0, "too_close_to_tell": 4}, "mean_difference": -9.2, "mean_absolute_difference_as_percent_of_the_mean_size": 11.3, "mean_absolute_difference_in_changes_between_members_as_percent_of_their_mean_size": 52.0}, "LC-ωPBE-D3(BJ) against ωB97M-V": {"on_each_member's_sign": {"agree": 4, "disagree": 0}, "on_each_pair's_order": {"agree": 1, "disagree": 1, "too_close_to_tell": 4}, "mean_difference": 5.57, "mean_absolute_difference_as_percent_of_the_mean_size": 8.5, "mean_absolute_difference_in_changes_between_members_as_percent_of_their_mean_size": 126.6}, "ωB97M-V in C-PCM against ωB97M-V": {"on_each_member's_sign": {"agree": 4, "disagree": 0}, "on_each_pair's_order": {"agree": 2, "disagree": 0, "too_close_to_tell": 4}, "mean_difference": 3.75, "mean_absolute_difference_as_percent_of_the_mean_size": 5.3, "mean_absolute_difference_in_changes_between_members_as_percent_of_their_mean_size": 103.3}}}]}